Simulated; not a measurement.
{"series": "The slip by 1/2[1 -1 0] on (1 1 1), in the shuffle set in zinc-blende GaAs, by free carriers", "what_changes": "the free carriers", "about": "These values are gathered from the members' own records, and the series may have further members that aren't given here. A pair of members is compared in the methods that have both. The methods disagree on it if two put it in opposite orders, each by more than any stated margin, and it's otherwise too close to tell if one is within that margin. Signs are counted likewise. A percentage is null where the mean size is within the margin. Agreement between methods doesn't show that they're right.", "quantities": [{"quantity": "the highest energy on the straight path, in mJ/m²", "methods_and_checks": [{"for": ["10×10²⁰ free electrons per cm³", "2×10²⁰ free electrons per cm³", "2×10²⁰ free holes per cm³", "10×10²⁰ free holes per cm³"], "about": "r²SCAN relaxed a member in the DFT code, with plane waves and PAW, and any other functional is a single point on that structure, scaled to its own volume but for HSE06 and TASK. The carriers have a uniform background of opposite charge in place of dopants, in the neutral crystal's lattice. The smearing weakens their binding, and a deep level can draw only on the carriers of this short cell. The energy of slip hasn't been checked against measurements. The effect of strain or of carriers hasn't been checked against measurements."}, {"for": ["none"], "about": "r²SCAN relaxed a member in the DFT code, with plane waves and PAW, and any other functional is a single point on that structure, scaled to its own volume but for HSE06 and TASK. The energy of slip hasn't been checked against measurements."}], "members": [{"member": "10×10²⁰ free electrons per cm³", "note": "In HSE06 the DFT code warned of gap_may_close. That is a numerical caution on a cell with little or no gap, and not a finding.", "r2SCAN": 1009.0, "HSE06": 986.0, "PBEsol": 868.0, "LDA": 902.0}, {"member": "2×10²⁰ free electrons per cm³", "r2SCAN": 1282.0, "HSE06": 1278.0, "PBEsol": 1096.0, "LDA": 1144.0}, {"member": "none", "note": "In HSE06 the DFT code warned of gap_may_close. That is a numerical caution on a cell with little or no gap, and not a finding.", "r2SCAN": 1350.0, "HSE06": 1347.0, "PBEsol": 1150.0, "LDA": 1202.0}, {"member": "2×10²⁰ free holes per cm³", "note": "In HSE06 the DFT code warned of gap_may_close. That is a numerical caution on a cell with little or no gap, and not a finding.", "r2SCAN": 1344.0, "HSE06": 1342.0, "PBEsol": 1147.0, "LDA": 1201.0}, {"member": "10×10²⁰ free holes per cm³", "note": "In HSE06 the DFT code warned of gap_may_close. That is a numerical caution on a cell with little or no gap, and not a finding.", "r2SCAN": 1300.0, "HSE06": 1293.0, "PBEsol": 1110.0, "LDA": 1164.0}], "agreement": {"margin": 5.0, "all methods": {"on_each_member's_sign": {"agree": 5, "disagree": 0}, "on_each_pair's_order": {"agree": 9, "disagree": 0, "too_close_to_tell": 1}}, "HSE06 against r2SCAN": {"on_each_member's_sign": {"agree": 5, "disagree": 0}, "on_each_pair's_order": {"agree": 9, "disagree": 0, "too_close_to_tell": 1}, "mean_difference": -7.8, "mean_absolute_difference_as_percent_of_the_mean_size": 0.6, "mean_absolute_difference_in_changes_between_members_as_percent_of_their_mean_size": 6.2}, "PBEsol against r2SCAN": {"on_each_member's_sign": {"agree": 5, "disagree": 0}, "on_each_pair's_order": {"agree": 9, "disagree": 0, "too_close_to_tell": 1}, "mean_difference": -183.0, "mean_absolute_difference_as_percent_of_the_mean_size": 14.5, "mean_absolute_difference_in_changes_between_members_as_percent_of_their_mean_size": 17.3}, "LDA against r2SCAN": {"on_each_member's_sign": {"agree": 5, "disagree": 0}, "on_each_pair's_order": {"agree": 9, "disagree": 0, "too_close_to_tell": 1}, "mean_difference": -134.0, "mean_absolute_difference_as_percent_of_the_mean_size": 10.7, "mean_absolute_difference_in_changes_between_members_as_percent_of_their_mean_size": 12.0}}}, {"quantity": "the highest energy on the path that relaxes sideways, in mJ/m²", "methods_and_checks": [{"for": ["10×10²⁰ free electrons per cm³", "2×10²⁰ free electrons per cm³", "2×10²⁰ free holes per cm³", "10×10²⁰ free holes per cm³"], "about": "r²SCAN relaxed a member in the DFT code, with plane waves and PAW, and any other functional is a single point on that structure, scaled to its own volume but for HSE06 and TASK. The carriers have a uniform background of opposite charge in place of dopants, in the neutral crystal's lattice. The smearing weakens their binding, and a deep level can draw only on the carriers of this short cell. The energy of slip hasn't been checked against measurements. The effect of strain or of carriers hasn't been checked against measurements."}, {"for": ["none"], "about": "r²SCAN relaxed a member in the DFT code, with plane waves and PAW, and any other functional is a single point on that structure, scaled to its own volume but for HSE06 and TASK. The energy of slip hasn't been checked against measurements."}], "members": [{"member": "10×10²⁰ free electrons per cm³", "note": "In HSE06 the DFT code warned of gap_may_close. That is a numerical caution on a cell with little or no gap, and not a finding.", "r2SCAN": 892.0, "HSE06": 870.0, "PBEsol": 740.0, "LDA": 766.0}, {"member": "2×10²⁰ free electrons per cm³", "r2SCAN": 1178.0, "HSE06": 1177.0, "PBEsol": 992.0, "LDA": 1033.0}, {"member": "none", "note": "In HSE06 the DFT code warned of gap_may_close. That is a numerical caution on a cell with little or no gap, and not a finding.", "r2SCAN": 1251.0, "HSE06": 1251.0, "PBEsol": 1052.0, "LDA": 1098.0}, {"member": "2×10²⁰ free holes per cm³", "note": "In HSE06 the DFT code warned of gap_may_close. That is a numerical caution on a cell with little or no gap, and not a finding.", "r2SCAN": 1245.0, "HSE06": 1247.0, "PBEsol": 1050.0, "LDA": 1097.0}, {"member": "10×10²⁰ free holes per cm³", "note": "In HSE06 the DFT code warned of gap_may_close. That is a numerical caution on a cell with little or no gap, and not a finding.", "r2SCAN": 1212.0, "HSE06": 1206.0, "PBEsol": 1022.0, "LDA": 1070.0}], "agreement": {"margin": 5.0, "all methods": {"on_each_member's_sign": {"agree": 5, "disagree": 0}, "on_each_pair's_order": {"agree": 9, "disagree": 0, "too_close_to_tell": 1}}, "HSE06 against r2SCAN": {"on_each_member's_sign": {"agree": 5, "disagree": 0}, "on_each_pair's_order": {"agree": 9, "disagree": 0, "too_close_to_tell": 1}, "mean_difference": -5.4, "mean_absolute_difference_as_percent_of_the_mean_size": 0.5, "mean_absolute_difference_in_changes_between_members_as_percent_of_their_mean_size": 6.9}, "PBEsol against r2SCAN": {"on_each_member's_sign": {"agree": 5, "disagree": 0}, "on_each_pair's_order": {"agree": 9, "disagree": 0, "too_close_to_tell": 1}, "mean_difference": -184.0, "mean_absolute_difference_as_percent_of_the_mean_size": 16.0, "mean_absolute_difference_in_changes_between_members_as_percent_of_their_mean_size": 13.1}, "LDA against r2SCAN": {"on_each_member's_sign": {"agree": 5, "disagree": 0}, "on_each_pair's_order": {"agree": 9, "disagree": 0, "too_close_to_tell": 1}, "mean_difference": -143.0, "mean_absolute_difference_as_percent_of_the_mean_size": 12.4, "mean_absolute_difference_in_changes_between_members_as_percent_of_their_mean_size": 7.6}}}]}